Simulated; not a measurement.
{"material": "amorphous Si₇₀Mg₃₀ oxide", "family": "silicate, aluminate and oxynitride glasses", "design": {"Al": 0, "Mg": 30, "Sr": 0, "La": 0, "Y": 0, "Sc": 0, "Ta": 0, "Ti": 0, "nitrogen": 0}, "nominal_atomic_percent": {"Si": 25.93, "Mg": 11.11, "O": 62.96}, "method": "One small cell of this glass, which a learned potential quenched from the melt. r²SCAN in the DFT code relaxed the atoms without spin, in a cell whose volume the potential had set, and HSE06 was run on the result. A gap lies between a cell's highest filled and lowest empty levels at Γ, so tail and defect states count. The formation energy is from the elements' crystals and O₂ and N₂ molecules, with no correction. The quench is many orders of magnitude faster than any real melt's, and the glass has no hydrogen or pores, so a deposited film may be denser or lighter. This composition may crystallise or unmix when it is really melted.", "check_against_measurements": "None of these values has been checked against measurements.", "atoms_in_the_cell": {"Mg": 9, "O": 51, "Si": 21}, "shows_crystalline_order": false, "formation_energy_ev_per_atom": -2.888, "r2scan_gap_ev": 4.211, "hse06_gap_ev": 5.302, "relaxation": {"converged": true, "steps": 7, "energy_change_ev": -0.12, "largest_force_left_ev_per_angstrom": 0.029}, "structure_from_the_learned_potential": {"cubic_cell_side_angstrom": 10.405, "positions_angstrom": {"Mg": [[4.731, 10.294, 8.192], [4.235, 3.095, 8.621], [3.839, 3.631, 3.387], [2.547, 8.331, 6.208], [2.968, 4.531, 6.013], [9.71, 8.827, 8.689], [9.74, 7.701, 5.857], [0.949, 2.248, 2.607], [1.738, 0.401, 8.181]], "O": [[8.661, 8.472, 0.032], [1.307, 3.444, 6.141], [0.891, 8.976, 5.34], [4.268, 6.382, 0.326], [5.149, 6.785, 2.821], [6.756, 2.154, 5.718], [4.182, 8.125, 4.813], [4.836, 1.661, 7.397], [4.113, 2.923, 5.187], [3.912, 1.688, 9.905], [0.526, 8.926, 1.412], [3.368, 5.452, 4.265], [8.333, 8.415, 7.255], [7.22, 4.486, 6.821], [7.454, 0.68, 2.959], [6.296, 6.7, 7.817], [2.068, 6.832, 9.429], [2.877, 2.54, 2.006], [0.962, 2.487, 8.547], [6.229, 8.053, 0.958], [0.208, 1.25, 1.166], [1.985, 5.692, 1.419], [9.881, 6.533, 1.407], [6.518, 5.374, 0.901], [0.841, 1.029, 4.037], [2.679, 4.318, 9.674], [4.878, 0.398, 5.022], [9.063, 10.069, 4.848], [2.583, 0.069, 1.001], [9.117, 2.697, 7.115], [4.608, 4.626, 7.433], [6.45, 9.073, 8.987], [5.748, 9.071, 6.699], [7.109, 0.198, 0.472], [5.031, 1.026, 1.8], [6.685, 8.977, 4.277], [3.073, 9.631, 7.548], [8.801, 3.576, 4.79], [8.131, 4.832, 2.713], [5.6, 3.972, 2.935], [2.403, 6.381, 6.78], [0.242, 4.12, 0.325], [0.444, 0.853, 6.613], [7.135, 2.727, 1.272], [0.609, 10.034, 9.505], [5.666, 6.087, 5.391], [0.188, 4.387, 2.935], [8.617, 8.639, 2.638], [0.291, 7.584, 7.632], [9.486, 6.2, 4.671], [0.56, 5.063, 8.332]], "Si": [[1.07, 3.922, 9.345], [6.8, 8.205, 7.612], [5.354, 9.28, 5.122], [2.813, 5.837, 0.029], [7.09, 9.059, 0.085], [5.122, 1.85, 5.805], [0.958, 10.35, 0.677], [3.586, 1.383, 1.064], [5.556, 6.613, 1.279], [0.279, 0.044, 5.104], [0.327, 2.505, 6.935], [9.558, 8.118, 1.442], [9.239, 4.85, 3.887], [7.931, 3.215, 6.108], [1.359, 6.459, 7.99], [6.842, 4.184, 2.003], [5.891, 5.419, 6.869], [6.643, 1.227, 1.655], [4.551, 6.52, 4.28], [0.428, 5.222, 1.534], [7.991, 9.74, 3.669]]}}, "structure_relaxed_by_dft": {"cubic_cell_side_angstrom": 10.405, "positions_angstrom": {"Mg": [[4.735, 10.272, 8.183], [4.377, 3.109, 8.673], [3.866, 3.562, 3.447], [2.552, 8.342, 6.211], [2.963, 4.53, 6.033], [9.737, 8.826, 8.683], [9.748, 7.728, 5.827], [0.899, 2.257, 2.587], [1.738, 0.397, 8.157]], "O": [[8.667, 8.487, 0.019], [1.294, 3.447, 6.086], [0.905, 8.987, 5.342], [4.229, 6.398, 0.307], [5.16, 6.728, 2.813], [6.769, 2.177, 5.691], [4.197, 8.115, 4.811], [4.925, 1.647, 7.443], [4.1, 2.901, 5.266], [3.961, 1.773, 9.975], [0.524, 8.955, 1.405], [3.391, 5.426, 4.285], [8.346, 8.458, 7.26], [7.265, 4.506, 6.785], [7.431, 0.689, 3.015], [6.35, 6.696, 7.829], [2.017, 6.863, 9.419], [2.846, 2.55, 2.048], [0.973, 2.502, 8.52], [6.255, 7.946, 0.915], [0.185, 1.252, 1.145], [1.959, 5.724, 1.42], [9.861, 6.558, 1.4], [6.391, 5.239, 0.89], [0.793, 1.056, 4.024], [2.657, 4.346, 9.674], [4.901, 0.39, 5.06], [9.073, 10.022, 4.855], [2.577, 0.113, 0.951], [9.127, 2.692, 7.055], [4.663, 4.624, 7.452], [6.451, 9.075, 8.995], [5.749, 9.043, 6.71], [7.038, 0.134, 0.544], [5.0, 1.049, 1.876], [6.7, 8.949, 4.299], [3.076, 9.638, 7.544], [8.804, 3.606, 4.744], [8.104, 4.867, 2.662], [5.649, 3.89, 3.054], [2.42, 6.385, 6.781], [0.224, 4.163, 0.293], [0.472, 0.856, 6.609], [7.121, 2.681, 1.292], [0.622, 10.032, 9.489], [5.685, 6.088, 5.402], [0.163, 4.418, 2.907], [8.595, 8.675, 2.609], [0.289, 7.584, 7.6], [9.443, 6.245, 4.626], [0.566, 5.05, 8.268]], "Si": [[1.061, 3.932, 9.321], [6.823, 8.215, 7.617], [5.363, 9.265, 5.136], [2.768, 5.864, 0.021], [7.085, 9.017, 0.094], [5.149, 1.849, 5.843], [0.953, 10.374, 0.657], [3.573, 1.42, 1.101], [5.526, 6.545, 1.263], [0.289, 0.051, 5.095], [0.335, 2.512, 6.897], [9.564, 8.148, 1.437], [9.205, 4.894, 3.852], [7.946, 3.231, 6.059], [1.349, 6.461, 7.968], [6.81, 4.124, 2.038], [5.932, 5.424, 6.874], [6.607, 1.201, 1.709], [4.569, 6.496, 4.292], [0.41, 5.247, 1.513], [7.986, 9.74, 3.687]]}}, "run_times": ["a learned potential's quench at 7 K/ps in LAMMPS, 4 melts to a run, 4 runs (400 to 402 atoms): 4,829 to 4,918 s each on 4 vCPUs (AMD EPYC).", "a learned potential's quench of 6 small cells in LAMMPS (81 atoms): 267 s on 4 vCPUs (Intel Xeon).", "r²SCAN relaxation, 6 runs (81 atoms): 34 to 247 s each on 16 vCPUs (Intel Xeon).", "r²SCAN single point, 6 runs (81 atoms): 13 to 62 s each on 16 vCPUs (Intel Xeon).", "HSE06 single point, 6 runs (81 atoms): 64 to 153 s each on 16 vCPUs (Intel Xeon)."]}